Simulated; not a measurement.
{"material": "R-3m PtCoO₂(11-20) on I4₁/amd ZrSiO₄(110)", "family": "metals on semiconductors and insulators", "design": {"substrate": "ZrSiO4", "film": "PtCoO2", "fit": 1}, "method": "One abrupt interface between two stoichiometric slabs in vacuum, at 0 K, with the film strained to the substrate. Indices are on the axes of each space group's standard setting. Each crystal was relaxed beforehand in r²SCAN+rVV10 in VASP. The learned potential PET-MAD ranked its faces and endings, and with D3 chose the arrangement, and but for magnetic metals and some other magnets set the film's thinning and inner displacements and each slab's far face, which DFT holds as they are. r²SCAN+rVV10 in our DFT code (PAW, 480 eV, dipole correction) relaxed up to 6 Å on each side of the interface, and the same atoms of each slab alone, for up to three pairs of endings. The values are those of the pair with the highest work of separation less the cost of its two cuts, which is the potential's less what the bare slabs gain in DFT. Band edges are those of the unstrained bulk crystals in HSE06, plus any spin–orbit shift from r²SCAN in VASP, lined up by the atoms' potentials in each slab's middle, and followed to the interface along any field there.", "check_against_measurements": {"summary": "The barriers were compared with published measurements on 249 pairs, whatever face was measured and with a pair's two barriers related by its measured gap, and were 0.45 eV off for electrons and 0.53 for holes (root mean square), with the largest misses on wide gaps. Their differences between two substrates under one metal beat predicting none, though for electrons only narrowly without the gaps of over 5 eV, but those between two metals on one substrate didn't: they were 0.44 eV off against 0.38, though 70% of those measured at 0.2 eV or more had the right sign. The works were compared with those of 62 pairs, mostly from liquid drops on ceramics or glass and then raised by 28% (the median by which the solid metals' calculated surface energies exceed their liquids' measured surface tensions), and were 0.76 J/m² too high on average, most of all on nitrides, SiC and diamond, and their differences were worse than predicting none (1.04 against 0.54 J/m²). The dipole is unchecked. Where two metals' barriers were calculated to differ by 0.65 eV or more, the measured difference was typically a third of that, so a ranking of metals is the calculation's, and may not hold in real contacts. The 25 electron barriers that were calculated at 0.6 eV or less, with 1.5 eV or more for holes, were 0.5 eV too low on average. About a fifth of the library was added after this comparison: most of its magnets, ordered alloys and semimetals, every crystal of over 24 atoms, and those with Pr, Nd or a noble gas. Eleven electron barriers with those metals, seven of them Cr's, were then 0.77 eV off, or 0.43 without Cr on BN, which was 2.2 eV too low. Three more were stopped unfinished.", "properties": {"electron barrier": {"bar": "missed, with an error in a change of substrate of 0.63 eV, against a bar of 0.40 and 1.31 for predicting no change", "least_change_taken_as_resolved": "0.65 eV"}, "hole barrier": {"bar": "missed, with an error in a change of substrate of 0.80 eV, against a bar of 0.40 and 1.71 for predicting no change", "least_change_taken_as_resolved": "0.8 eV"}}, "failed": {"a barrier's change between two metals on one substrate": "an error of 0.44 eV, against a bar of 0.40 and 0.38 for predicting no change", "work of separation": "an error in a change of 1.04 J/m², against a bar of 0.45 and 0.54 for predicting no change"}}, "known_limit": "Against measurements of liquid metals on crystals with a gap, this method's works of separation did worse than predicting no change. They are those of ideal, clean faces, and can be many times the measured ones, above all on diamond, SiC and nitrides.", "warnings": ["Nothing tests how far the two crystals would react in time, or whether this interface could be grown. Other faces, endings or oxygen contents can give very different values."], "substrate": {"formula": "ZrSiO4", "space_group": "I4_1/amd", "lattice_lengths_A": [6.605, 6.605, 5.99], "face": "(110)", "cells_in_the_ending": 1, "outer_planes_before_relaxing": "O₂, ZrSi at 0.9 Å, O₂ at 1.7 Å, O₂ at 2.3 Å", "on_the_relaxed_bare_face": "each element's outermost atom lies at a depth of 0.0 Å for O, 0.8 Å for Si and 1.0 Å for Zr", "hse06_gap_eV": 6.49, "r2scan_rvv10_gap_without_spin_orbit_coupling_eV": 5.27, "spin_orbit_coupling_included": true, "bare_ionisation_energy_eV": 9.27, "bare_electron_affinity_eV": 2.78}, "film": {"formula": "PtCoO2", "space_group": "R-3m", "lattice_lengths_A": [2.815, 2.815, 17.819], "face": "(11-20)", "cells_in_the_ending": 1, "outer_planes_before_relaxing": "PtCoO₂, PtCoO₂ at 1.4 Å, PtCoO₂ at 2.8 Å", "on_the_relaxed_bare_face": "each element's outermost atom lies at a depth of 0.0 Å for O, 0.1 Å for Co and 0.2 Å for Pt", "note": "The lattice lengths are the unstrained crystal's, and the bare levels the strained film's.", "bare_work_function_eV": 4.77}, "fit": "3 cells of PtCoO₂(11-20) on 3 of ZrSiO₄(110), with [1-10-1] along [001], in 83.9 Å² and 252 atoms; the film is strained by +1.2% and −4.6% in the plane and +1.8% along its normal", "values": {"electron_barrier_eV": 1.94, "hole_barrier_eV": 4.55, "work_of_separation_J_per_m2": 0.89, "shortest_distance_across_A": 1.89, "interface_dipole_eV": 0.06}, "standard_errors": {}, "definitions": {"electron_barrier_eV": "The substrate's conduction edge less the Fermi level.", "hole_barrier_eV": "The Fermi level less the substrate's valence edge.", "work_of_separation_J_per_m2": "The energy to part the interface into two relaxed slabs, with the film still strained.", "shortest_distance_across_A": "The shortest distance between an atom of the substrate and one of the film.", "interface_dipole_eV": "How far joining raises the film's levels against the substrate's, from where a common vacuum level puts them."}, "search": ["the learned potential PET-MAD, with D3's dispersion, relaxed 32 placings, and has a work of separation of 1.03 J/m² for this one", "ZrSiO₄ ends, before relaxing and in one cell of its face, in O₂, ZrSi at 0.9 Å, O₂ at 1.7 Å, O₂ at 2.3 Å", "PtCoO₂ ends, before relaxing and in one cell of its face, in PtCoO₂, PtCoO₂ at 1.4 Å, PtCoO₂ at 2.8 Å"], "other_endings": [], "bonding": "shortest distance across 1.89 Å (Co–O, the film's atom first); contacts within 1.17 times their covalent radii and 0.7 Å of both atoms' shortest: Co–O 4.8 per nm² at 1.89–2.04 Å, Co–Si 1.2 per nm² at 2.56 Å, Pt–Zr 2.4 per nm² at 3.47–3.50 Å", "structure": {"cell_A": [[3.233, 5.042, 0.0], [-13.412, 5.042, 0.0], [0.0, 0.0, 44.8]], "symbols": "O O Zr Si O O O O Zr Si O O O O Zr Si O O O O Zr Si O O O O Zr Si O O O O Zr Si O O O O Zr Si O O O O Zr Si O O O O Zr Si O O O O Zr Si O O O O Zr Si O O O O Zr Si O O O O Zr Si O O O O Zr Si O O O O Zr Si O O O O Zr Si O O O O Zr Si O O O O Zr Si O O O O Zr Si O O O O Zr Si O O O O Zr Si O O O O Zr Si O O O O Zr Si O O O O Zr Si O O Co Pt O O Co Pt O O Co Pt O O Co Pt O O Co Pt O O Co Pt O O Co Pt O O Co Pt O O Co Pt O O Co Pt O O Co Pt O O Co Pt O O Co Pt O O Co Pt O O Co Pt O O Co Pt O O Co Pt O O Co Pt O O Co Pt O O Co Pt O O Co Pt O O Co Pt O O Co Pt O O Co Pt O O Co Pt O O Co Pt O O Co Pt O O", "substrate_atoms": 144, "positions_from_the_learned_potential_A": [[-3.67, 6.14, 6.78], [-8.81, 8.98, 6.77], [-10.64, 5.04, 7.81], [-9.02, 7.56, 7.57], [-4.83, 7.28, 8.51], [-7.68, 7.86, 8.53], [-6.54, 5.46, 9.22], [-9.19, 4.63, 9.22], [-6.25, 7.56, 10.04], [-0.0, 0.0, 10.07], [-8.0, 6.4, 10.93], [-7.72, 3.68, 10.93], [-7.27, 8.72, 11.53], [-5.23, 6.41, 11.52], [-9.02, 7.56, 12.39], [-10.64, 5.04, 12.39], [-11.94, 4.6, 13.25], [-3.79, 5.48, 13.25], [-4.94, 8.0, 13.87], [-7.55, 7.12, 13.87], [-13.41, 5.04, 14.73], [-6.25, 7.56, 14.73], [-9.63, 3.89, 15.59], [-6.1, 6.2, 15.59], [-3.33, 6.2, 16.2], [-9.17, 8.93, 16.2], [-5.09, 5.04, 17.06], [-9.02, 7.56, 17.06], [-4.78, 7.12, 17.92], [-7.72, 8.0, 17.92], [-6.56, 5.48, 18.54], [-9.17, 4.6, 18.54], [-6.25, 7.56, 19.4], [-13.41, 5.04, 19.4], [-8.0, 6.39, 20.31], [-7.74, 3.68, 20.25], [-7.29, 8.72, 20.96], [-5.22, 6.39, 20.8], [-9.02, 7.56, 21.76], [-10.65, 5.04, 21.81], [-11.95, 4.64, 22.74], [-3.79, 5.47, 22.52], [-4.92, 7.87, 23.09], [-7.57, 7.16, 23.32], [-7.78, 4.95, 23.96], [-6.14, 7.41, 24.1], [-9.11, 3.7, 25.0], [-6.17, 5.99, 24.87], [-9.22, 6.14, 6.78], [-0.95, 3.94, 6.77], [0.46, 5.04, 7.81], [-1.16, 2.52, 7.57], [-10.37, 7.28, 8.51], [0.18, 2.82, 8.53], [-12.09, 5.46, 9.22], [1.9, 4.63, 9.22], [1.62, 2.52, 10.04], [-2.32, 5.04, 10.07], [-0.14, 1.36, 10.93], [-10.04, 8.72, 10.93], [0.6, 3.68, 11.53], [-10.78, 6.41, 11.52], [-1.16, 2.52, 12.39], [0.46, 5.04, 12.39], [-0.85, 4.6, 13.25], [-9.33, 5.48, 13.25], [-10.49, 8.0, 13.87], [0.31, 2.08, 13.87], [-2.32, 5.04, 14.73], [1.62, 2.52, 14.73], [1.47, 3.89, 15.59], [-11.65, 6.2, 15.59], [-8.88, 6.2, 16.2], [-1.3, 3.89, 16.2], [-10.64, 5.04, 17.06], [-1.16, 2.52, 17.06], [-10.33, 7.12, 17.92], [0.15, 2.96, 17.92], [-12.11, 5.48, 18.54], [1.93, 4.6, 18.54], [1.62, 2.52, 19.4], [-2.32, 5.04, 19.4], [-0.14, 1.36, 20.3], [-10.04, 8.73, 20.3], [0.6, 3.68, 20.95], [-10.78, 6.4, 20.94], [-1.17, 2.52, 21.77], [0.47, 5.04, 21.82], [-0.86, 4.63, 22.68], [-9.33, 5.46, 22.69], [-10.47, 7.94, 23.26], [0.28, 2.15, 23.27], [-10.18, 10.08, 24.19], [-11.79, 7.56, 24.13], [1.77, 3.8, 25.14], [-11.93, 6.26, 25.13], [-1.35, 1.09, 6.78], [-6.5, 3.94, 6.77], [-5.09, 5.04, 7.81], [-3.47, 7.56, 7.57], [-2.51, 2.24, 8.51], [-5.36, 2.82, 8.53], [-0.99, 5.46, 9.22], [-3.65, 4.63, 9.22], [-3.93, 2.52, 10.04], [-7.87, 5.04, 10.07], [-2.45, 6.4, 10.93], [-2.18, 3.68, 10.93], [-4.95, 3.68, 11.53], [-2.91, 1.36, 11.52], [-3.47, 7.56, 12.39], [-5.09, 5.04, 12.39], [-6.39, 4.6, 13.25], [1.76, 5.48, 13.25], [-2.63, 2.96, 13.87], [-5.24, 2.08, 13.87], [-7.86, 5.04, 14.73], [-3.93, 2.52, 14.73], [-4.08, 3.89, 15.59], [-0.55, 6.2, 15.59], [-1.01, 1.15, 16.2], [-6.85, 3.89, 16.2], [0.46, 5.04, 17.06], [-6.71, 2.52, 17.06], [-2.46, 2.08, 17.92], [-5.4, 2.96, 17.92], [-1.01, 5.48, 18.54], [-3.62, 4.6, 18.54], [-3.93, 2.52, 19.4], [-7.86, 5.04, 19.4], [-2.44, 6.4, 20.26], [-2.18, 3.69, 20.31], [-4.95, 3.68, 20.81], [-2.89, 1.36, 20.96], [-3.47, 7.56, 21.63], [-5.09, 5.04, 21.65], [-6.41, 4.62, 22.5], [1.76, 5.45, 22.75], [-2.62, 2.93, 23.32], [-5.28, 2.23, 23.12], [-2.4, 5.13, 23.97], [-4.04, 2.67, 24.11], [-4.01, 4.08, 24.89], [-1.03, 6.37, 24.99], [-1.76, 5.88, 37.99], [-5.08, 5.03, 37.87], [-3.57, 6.27, 38.02], [-6.59, 3.8, 38.03], [-3.46, 7.55, 36.68], [-3.38, 3.35, 36.63], [-5.28, 7.99, 36.62], [-4.88, 2.07, 36.62], [-1.77, 5.87, 35.2], [-5.08, 5.03, 35.15], [-3.59, 6.34, 35.2], [-6.57, 3.73, 35.2], [-3.46, 7.55, 33.78], [-3.38, 3.35, 33.75], [-5.28, 8.02, 33.78], [-4.87, 2.05, 33.78], [-1.77, 5.87, 32.36], [-5.08, 5.03, 32.36], [-3.59, 6.34, 32.36], [-6.56, 3.73, 32.36], [-3.46, 7.55, 30.91], [-3.39, 3.36, 30.94], [-5.28, 8.01, 30.93], [-4.88, 2.05, 30.93], [-1.77, 5.88, 29.5], [-5.08, 5.03, 29.51], [-3.59, 6.35, 29.46], [-6.57, 3.71, 29.46], [-3.46, 7.55, 27.92], [-3.39, 3.35, 28.11], [-5.28, 8.01, 28.05], [-4.88, 2.05, 28.05], [-1.61, 5.75, 26.67], [-5.08, 5.03, 26.77], [-3.49, 6.23, 26.56], [-6.67, 3.83, 26.56], [-8.39, 4.19, 37.99], [-8.47, 8.39, 37.87], [-10.2, 4.58, 38.02], [-9.98, 7.16, 38.03], [-10.09, 5.87, 36.68], [-6.78, 6.71, 36.63], [-11.9, 6.31, 36.62], [-8.27, 5.44, 36.62], [-8.39, 4.19, 35.2], [-8.47, 8.39, 35.15], [-10.21, 4.66, 35.2], [-9.97, 7.09, 35.2], [-10.09, 5.87, 33.78], [-6.77, 6.71, 33.75], [-11.91, 6.34, 33.78], [-8.27, 5.41, 33.78], [-8.39, 4.19, 32.36], [-8.47, 8.39, 32.36], [-10.22, 4.66, 32.36], [-9.96, 7.09, 32.36], [-10.08, 5.87, 30.94], [-6.76, 6.7, 30.95], [-11.9, 6.33, 30.94], [-8.26, 5.4, 30.93], [-8.38, 4.18, 29.5], [-8.46, 8.4, 29.57], [-10.2, 4.67, 29.53], [-9.96, 7.11, 29.55], [-10.1, 5.92, 28.09], [-6.76, 6.71, 28.11], [-11.91, 6.35, 28.08], [-8.27, 5.43, 28.12], [-8.54, 4.3, 26.68], [-8.52, 8.46, 26.82], [-10.29, 4.67, 26.82], [-9.94, 7.16, 26.7], [-11.78, 7.56, 37.99], [-1.69, 1.67, 37.87], [-0.18, 2.9, 38.02], [0.04, 5.48, 38.03], [-0.07, 4.19, 36.68], [-10.17, 10.07, 36.63], [-1.89, 4.63, 36.62], [1.74, 3.76, 36.62], [-11.79, 7.55, 35.2], [-1.69, 1.67, 35.15], [-0.19, 2.98, 35.2], [0.05, 5.41, 35.2], [-0.07, 4.19, 33.78], [-10.17, 10.07, 33.75], [-1.89, 4.66, 33.78], [1.75, 3.73, 33.78], [-11.78, 7.55, 32.36], [-1.68, 1.67, 32.36], [-0.2, 2.97, 32.36], [0.06, 5.41, 32.36], [-0.08, 4.19, 30.94], [-10.17, 10.07, 30.95], [-1.9, 4.66, 30.93], [1.75, 3.73, 30.94], [-11.78, 7.55, 29.53], [-1.7, 1.66, 29.57], [-0.2, 2.95, 29.55], [0.05, 5.39, 29.53], [-0.06, 4.14, 28.09], [-10.17, 10.07, 28.08], [-1.88, 4.62, 28.12], [1.76, 3.71, 28.08], [-11.78, 7.55, 26.66], [-1.64, 1.6, 26.82], [-0.21, 2.9, 26.71], [0.14, 5.38, 26.82]], "relaxed_positions_A": [[-3.67, 6.14, 6.78], [-8.81, 8.98, 6.77], [-10.64, 5.04, 7.81], [-9.02, 7.56, 7.57], [-4.83, 7.28, 8.51], [-7.68, 7.86, 8.53], [-6.54, 5.46, 9.22], [-9.19, 4.63, 9.22], [-6.25, 7.56, 10.04], [-0.0, 0.0, 10.07], [-8.0, 6.4, 10.93], [-7.72, 3.68, 10.93], [-7.27, 8.72, 11.53], [-5.23, 6.41, 11.52], [-9.02, 7.56, 12.39], [-10.64, 5.04, 12.39], [-11.94, 4.6, 13.25], [-3.79, 5.48, 13.25], [-4.94, 8.0, 13.87], [-7.55, 7.12, 13.87], [-13.41, 5.04, 14.73], [-6.25, 7.56, 14.73], [-9.63, 3.89, 15.59], [-6.1, 6.2, 15.59], [-3.33, 6.2, 16.2], [-9.17, 8.93, 16.2], [-5.09, 5.04, 17.06], [-9.02, 7.56, 17.06], [-4.78, 7.12, 17.92], [-7.72, 8.0, 17.92], [-6.56, 5.48, 18.54], [-9.17, 4.6, 18.54], [-6.25, 7.56, 19.4], [-13.41, 5.04, 19.4], [-8.0, 6.4, 20.28], [-7.73, 3.67, 20.23], [-7.27, 8.72, 20.93], [-5.23, 6.39, 20.78], [-9.02, 7.57, 21.78], [-10.65, 5.05, 21.8], [-11.95, 4.63, 22.7], [-3.78, 5.48, 22.48], [-4.93, 7.88, 23.06], [-7.57, 7.17, 23.3], [-7.77, 4.95, 23.97], [-6.14, 7.41, 24.08], [-9.1, 3.69, 24.99], [-6.15, 5.97, 24.81], [-9.22, 6.14, 6.78], [-0.95, 3.94, 6.77], [0.46, 5.04, 7.81], [-1.16, 2.52, 7.57], [-10.37, 7.28, 8.51], [0.18, 2.82, 8.53], [-12.09, 5.46, 9.22], [1.9, 4.63, 9.22], [1.62, 2.52, 10.04], [-2.32, 5.04, 10.07], [-0.14, 1.36, 10.93], [-10.04, 8.72, 10.93], [0.6, 3.68, 11.53], [-10.78, 6.41, 11.52], [-1.16, 2.52, 12.39], [0.46, 5.04, 12.39], [-0.85, 4.6, 13.25], [-9.33, 5.48, 13.25], [-10.49, 8.0, 13.87], [0.31, 2.08, 13.87], [-2.32, 5.04, 14.73], [1.62, 2.52, 14.73], [1.47, 3.89, 15.59], [-11.65, 6.2, 15.59], [-8.88, 6.2, 16.2], [-1.3, 3.89, 16.2], [-10.64, 5.04, 17.06], [-1.16, 2.52, 17.06], [-10.33, 7.12, 17.92], [0.15, 2.96, 17.92], [-12.11, 5.48, 18.54], [1.93, 4.6, 18.54], [1.62, 2.52, 19.4], [-2.32, 5.04, 19.4], [-0.15, 1.36, 20.27], [-10.03, 8.72, 20.27], [0.6, 3.69, 20.91], [-10.78, 6.4, 20.91], [-1.17, 2.52, 21.78], [0.47, 5.04, 21.8], [-0.86, 4.62, 22.66], [-9.33, 5.47, 22.66], [-10.48, 7.93, 23.23], [0.29, 2.15, 23.24], [-10.18, 10.09, 24.2], [-11.79, 7.56, 24.12], [1.77, 3.81, 25.12], [-11.93, 6.26, 25.11], [-1.35, 1.09, 6.78], [-6.5, 3.94, 6.77], [-5.09, 5.04, 7.81], [-3.47, 7.56, 7.57], [-2.51, 2.24, 8.51], [-5.36, 2.82, 8.53], [-0.99, 5.46, 9.22], [-3.65, 4.63, 9.22], [-3.93, 2.52, 10.04], [-7.87, 5.04, 10.07], [-2.45, 6.4, 10.93], [-2.18, 3.68, 10.93], [-4.95, 3.68, 11.53], [-2.91, 1.36, 11.52], [-3.47, 7.56, 12.39], [-5.09, 5.04, 12.39], [-6.39, 4.6, 13.25], [1.76, 5.48, 13.25], [-2.63, 2.96, 13.87], [-5.24, 2.08, 13.87], [-7.86, 5.04, 14.73], [-3.93, 2.52, 14.73], [-4.08, 3.89, 15.59], [-0.55, 6.2, 15.59], [-1.01, 1.15, 16.2], [-6.85, 3.89, 16.2], [0.46, 5.04, 17.06], [-6.71, 2.52, 17.06], [-2.46, 2.08, 17.92], [-5.4, 2.96, 17.92], [-1.01, 5.48, 18.54], [-3.62, 4.6, 18.54], [-3.93, 2.52, 19.4], [-7.86, 5.04, 19.4], [-2.45, 6.42, 20.23], [-2.17, 3.69, 20.28], [-4.94, 3.69, 20.79], [-2.91, 1.36, 20.93], [-3.47, 7.56, 21.64], [-5.09, 5.04, 21.64], [-6.41, 4.61, 22.47], [1.76, 5.46, 22.7], [-2.62, 2.92, 23.29], [-5.27, 2.21, 23.09], [-2.41, 5.14, 23.98], [-4.04, 2.67, 24.09], [-4.03, 4.1, 24.83], [-1.05, 6.38, 24.99], [-1.76, 5.87, 38.0], [-5.08, 5.03, 37.88], [-3.57, 6.26, 38.04], [-6.59, 3.8, 38.05], [-3.46, 7.55, 36.7], [-3.38, 3.35, 36.65], [-5.28, 7.99, 36.64], [-4.88, 2.07, 36.64], [-1.76, 5.87, 35.21], [-5.08, 5.03, 35.16], [-3.58, 6.34, 35.22], [-6.57, 3.72, 35.21], [-3.46, 7.55, 33.8], [-3.38, 3.35, 33.77], [-5.28, 8.01, 33.79], [-4.87, 2.04, 33.79], [-1.76, 5.87, 32.37], [-5.07, 5.03, 32.37], [-3.59, 6.33, 32.37], [-6.56, 3.72, 32.37], [-3.46, 7.55, 30.91], [-3.39, 3.35, 30.95], [-5.28, 8.01, 30.94], [-4.87, 2.05, 30.94], [-1.77, 5.88, 29.5], [-5.07, 5.03, 29.51], [-3.58, 6.34, 29.47], [-6.57, 3.71, 29.47], [-3.46, 7.55, 27.91], [-3.37, 3.33, 28.08], [-5.28, 8.0, 28.04], [-4.87, 2.05, 28.04], [-1.6, 5.75, 26.68], [-5.07, 5.03, 26.78], [-3.49, 6.24, 26.54], [-6.66, 3.82, 26.55], [-8.39, 4.19, 38.0], [-8.47, 8.39, 37.88], [-10.19, 4.58, 38.04], [-9.98, 7.16, 38.05], [-10.09, 5.87, 36.7], [-6.77, 6.71, 36.65], [-11.9, 6.31, 36.64], [-8.27, 5.43, 36.64], [-8.39, 4.19, 35.21], [-8.47, 8.39, 35.16], [-10.21, 4.65, 35.22], [-9.96, 7.09, 35.21], [-10.08, 5.87, 33.8], [-6.77, 6.71, 33.77], [-11.9, 6.33, 33.79], [-8.26, 5.4, 33.79], [-8.39, 4.19, 32.37], [-8.47, 8.39, 32.37], [-10.22, 4.65, 32.37], [-9.95, 7.08, 32.37], [-10.08, 5.87, 30.95], [-6.76, 6.7, 30.95], [-11.91, 6.33, 30.96], [-8.25, 5.4, 30.94], [-8.38, 4.18, 29.5], [-8.46, 8.4, 29.58], [-10.21, 4.66, 29.54], [-9.95, 7.11, 29.56], [-10.1, 5.91, 28.1], [-6.77, 6.72, 28.08], [-11.92, 6.35, 28.1], [-8.27, 5.43, 28.13], [-8.55, 4.31, 26.68], [-8.52, 8.45, 26.82], [-10.28, 4.68, 26.83], [-9.95, 7.13, 26.69], [-11.78, 7.55, 38.0], [-1.68, 1.67, 37.88], [-0.17, 2.9, 38.04], [0.04, 5.48, 38.05], [-0.07, 4.19, 36.7], [-10.17, 10.07, 36.65], [-1.88, 4.63, 36.64], [1.75, 3.75, 36.64], [-11.78, 7.55, 35.21], [-1.68, 1.67, 35.16], [-0.19, 2.97, 35.22], [0.06, 5.41, 35.21], [-0.07, 4.19, 33.8], [-10.16, 10.07, 33.77], [-1.89, 4.65, 33.79], [1.75, 3.72, 33.79], [-11.78, 7.55, 32.37], [-1.68, 1.67, 32.37], [-0.2, 2.97, 32.37], [0.07, 5.4, 32.37], [-0.07, 4.19, 30.95], [-10.17, 10.07, 30.96], [-1.9, 4.66, 30.94], [1.76, 3.73, 30.96], [-11.78, 7.55, 29.54], [-1.69, 1.65, 29.58], [-0.2, 2.94, 29.56], [0.06, 5.4, 29.54], [-0.05, 4.14, 28.1], [-10.16, 10.07, 28.12], [-1.87, 4.62, 28.12], [1.77, 3.71, 28.1], [-11.78, 7.55, 26.68], [-1.63, 1.6, 26.81], [-0.2, 2.92, 26.69], [0.13, 5.38, 26.83]], "largest_force_eV_per_A": 0.066}, "run_times": ["structure search with the learned potential PET-MAD and D3 (252 atoms): 698 s on 16 vCPUs (AMD EPYC).", "r²SCAN+rVV10 potentials and edges of a bulk crystal in our DFT code (12 atoms): 5 s on 16 vCPUs (AMD EPYC).", "HSE06 band edges of a bulk crystal in our DFT code (12 atoms): 9 s on 16 vCPUs (AMD EPYC).", "r²SCAN+rVV10 relaxation of a slab in our DFT code, 3 runs (108 to 252 atoms): 220 to 1,515 s each on 16 vCPUs (Intel Xeon).", "r²SCAN+rVV10 single point of a slab in our DFT code, 3 runs (108 to 252 atoms): 116 to 563 s each on 16 vCPUs (Intel Xeon)."]}